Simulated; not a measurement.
{"formula": "CsVAt3", "space_group": "P6_3/mmc", "property": "magnetic ground state among collinear orders", "method": {"name": "r²SCAN+rVV10", "program": "dft", "known_error": "On insulators without a U in our tests, it told rightly whether a magnet has a net moment or is an antiferromagnet in 124 of 135, missed measured ordered moments by 0.4 μB on average, and gave an order to 9 of 22 that really have none."}, "notes": ["The moments are spins alone, and a site's is that within a sphere whose radius is about 0.4 of its atom's shortest bond.", "The values with spin–orbit coupling rest on a further run, with no atom moved and the spins started along c. All the others leave it out.", "Nearly all the compounds of At from which the hull is built are copies of like elements' compounds, so a missing competing phase is likelier than usual.", "Spin–orbit coupling, left out unless a result names it, is strong in At. In our r²SCAN tests it raised four astatides' formation energies by 0.2 eV per At atom, lowered KAtF₄'s by as much, and narrowed the astatides' gaps by up to 0.9 eV.", "Without a U, the gap in r²SCAN+rVV10 of a compound with moments on an open d shell can be several times too narrow.", "With spin–orbit coupling a gap in r²SCAN+rVV10 is usually too narrow, so it needn't be nearer the real one than the gap without."], "caution": "Some of these results are doubtful; see the notes after them.", "structure": {"cell": {"a": 8.302, "c": 6.888}, "sites": [["Cs", "2c", "1/3", "2/3", 0.25], ["V", "2a", 0, 0, 0], ["At", "6h", 0.8343, 0.6686, 0.25]], "relaxed_in": "r²SCAN+rVV10", "starting_structure": "a guess, made by putting other elements into another crystal's structure, with its cell estimated from like compounds, by learned potentials and a fit to DFT's volumes"}, "values": {"magnetic_order": "antiferromagnetic", "kind_of_order_is_decided_in_this_method": true, "net_moment_μB_per_formula_unit": 0.0, "site_moments_μB": {"V": [2.68, -2.68]}, "with_spin_orbit": {"sizes_of_spin_moments_μB": {"V": 2.69}}, "without_it_on_the_same_k_points": {"sizes_of_spin_moments_μB": {"V": 2.68}}, "list_of_orders": [{"order": "the ground state's order (spins opposed in all of the V–V pairs at 3.50 Å and 2/3 at 8.28 Å)", "energy_meV_per_magnetic_atom": -64}, {"order": "spins opposed in all of the V–V pairs at 3.50 Å and none at 8.28 Å", "energy_meV_per_magnetic_atom": -62}, {"order": "spins opposed in half of the V–V pairs at 3.50 Å and 2/3 at 8.28 Å", "energy_meV_per_magnetic_atom": -33}, {"order": "spins opposed in half of the V–V pairs at 3.50 Å and none at 8.28 Å", "energy_meV_per_magnetic_atom": -32}, {"order": "parallel spins", "energy_meV_per_magnetic_atom": 0}]}, "ground_state": {"method": "r²SCAN+rVV10", "program": "dft", "energy_above_hull_meV_per_atom": 0}, "notes_on_the_results": {"notes": ["By their coarse meshes of k-points, the list's energies can be several meV off.", "Spins are opposed in all of the V–V pairs at 3.44 Å. The spins form alternating (102) layers, 3.1 Å apart.", "This is the lowest state found from seven collinear starts. The list's distances and energies, per V, are from rougher runs with fewer k-points, on the structure relaxed from parallel spins. With the two compared states relaxed and with the full k-points, this state lies 69 meV per V below parallel spins. The list leaves out further states, from −0.8 up.", "The ground state's band edges weren't searched for again with spin–orbit coupling, so its gap with that may be too wide."]}}